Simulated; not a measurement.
{"property": "ideal shear strength", "host": "CoSi2", "host_structure": "fluorite-type", "load": "shear on (0 0 1) along [1 1 0]", "hydrostatic_pressure_GPa": -2, "series": ["The ideal strength of fluorite-type CoSi2 in shear on (0 0 1) along [1 1 0], by pressure"], "definition": "The crystal's (0 0 1) planes, whose normal is z, are sheared evenly towards [1 1 0], which is x, with its atoms and the other five stresses relaxed. The pressure, which is negative in tension, is applied first and kept. Strains are from that state, and stresses are beyond it. The ideal strength is the first peak of the true stress against the engineering strain, along a path that keeps the cell's periodicity and the symmetry that the load leaves. It is an upper bound for a crystal with no defects, and real ones usually fail far below it.", "method": "r²SCAN, PBEsol and RPBE each relaxed the crystal and followed its own path, in VASP 6.6.1 (a patched build), in a cell of 3 atoms with 4,096 k-points and Methfessel–Paxton smearing of 0.2 eV. All values are from plane waves to 600 eV and the PAW datasets Co_sv_GW and Si. Stresses were corrected for the basis's Pulay stress. An optimiser of ours relaxed whatever the load's symmetry leaves free, until what was left should change the stress by about 1% or 0.02 GPa, though a point, even the peak, can be some 6% high where the crystal is about to give way. The highest point was then nudged, within that symmetry, and relaxed again more tightly. A fall of under 2% or 0.12 GPa isn't counted as a peak. The peak is the highest calculated point, so its strain can be off by half a step, and its stress can be about 2% low. The runs had no spin, and at the highest stress a start from parallel moments found no lower state. r²SCAN's path was tested near its highest stress, and further back if it was unstable there. The test took the phonons by finite displacements (Phonopy), at the 8 wavevectors of a supercell of 24 atoms with 216 k-points, and long waves in every direction from the elastic constants under that stress. It misses instabilities at other wavevectors, and any that has healed by that strain. Wavevectors are in the conventional cell's reciprocal vectors. There is no spin–orbit coupling, zero-point motion or temperature.", "known_errors": "Values of this sort haven't been checked against measurements. In a sample of cases, a finer k-mesh with less smearing moved most peaks by under 1%, but several metals' by up to 7%. Where a curve pauses, the mesh can also decide whether that pause counts as the first peak, and so change the value severalfold. Single points in a second code, our DFT code, on the same structures gave most peak stresses within 2%, and all over 1 GPa within 6%. A metal's first slope is less certain than its peak. ", "doubts": ["Some of these results are doubtful; see the notes after them."], "peak_stress_GPa": {"r2SCAN": 28.3, "PBEsol": 24.5, "RPBE": 21.9}, "agreement": "The methods span 6.4 GPa, or 26% of their mean size.", "strain_at_the_peak_percent": {"r2SCAN": 38.5, "PBEsol": 35.0, "RPBE": 35.0}, "how_the_path_ends": {"r2SCAN, PBEsol and RPBE": "The stress passes through a smooth peak."}, "earlier_instability": "In r²SCAN the path becomes unstable at about 11.5% strain and 9.62 GPa, which is 34% of its highest stress, by a soft phonon at q = (0.5, 0.5, -0.5). Beyond that the crystal would leave this path. It may fail there, or turn into a less symmetric form that carries more, which wasn't followed.", "unstrained_crystal": {"space_group": "Fm-3m (225)", "conventional_cell_to_which_the_indices_refer": {"r2SCAN": {"a_ang": 5.331}, "PBEsol": {"a_ang": 5.333}, "RPBE": {"a_ang": 5.407}}, "structure_r2SCAN": {"cell_ang": [[1.885, 1.885, 2.666], [1.885, -1.885, 2.666], [3.77, 0.0, 0.0]], "atoms_ang": ["Co 0.000 0.000 0.000", "Si 1.885 0.000 1.333", "Si 5.654 0.000 3.998"]}}, "path_r2SCAN": {"columns": ["strain_percent", "stress_GPa", "enthalpy_meV_per_atom", "volume_change_percent", "strain_along_z_percent", "the_Co–Si_bond_that_stretches_most_ang"], "rows": ["0.0 | 0.0 | 0.0 | 0.0 | 0.0 | 2.308", "1.4 | 1.39 | 0.8 | 0.0 | 0.0 | 2.314", "3.5 | 3.5 | 4.8 | 0.0 | -0.1 | 2.324", "7.0 | 6.78 | 19.0 | 0.1 | -0.3 | 2.341", "10.5 | 9.28 | 41.0 | 0.3 | -0.8 | 2.357", "14.0 | 10.5 | 67.8 | 0.6 | -1.4 | 2.376", "14.9 | 10.3 | 74.4 | 0.8 | -1.4 | 2.381", "15.8 | 10.4 | 81.3 | 1.0 | -1.5 | 2.387", "17.5 | 12.2 | 96.9 | 1.1 | -1.5 | 2.403", "21.0 | 16.2 | 136.4 | 1.5 | -1.4 | 2.437", "24.5 | 19.9 | 186.5 | 2.1 | -1.2 | 2.474", "28.0 | 23.2 | 246.3 | 2.8 | -0.8 | 2.514", "31.5 | 25.9 | 314.6 | 3.7 | -0.1 | 2.557", "35.0 | 27.7 | 388.2 | 4.7 | 0.7 | 2.607", "38.5 | 28.3 | 466.9 | 5.9 | 1.9 | 2.678", "40.2 | 28.0 | 507.9 | 6.7 | 3.0 | 2.727", "42.0 | 16.9 | 584.2 | 12.2 | 19.2 | 3.104"]}, "tests_of_stability_r2SCAN": {"columns": ["strain_percent", "lowest_phonon", "stiffness_of_the_softest_long_wave_GPa"], "rows": ["10.5 | 0.94 THz at q = (0.5, 0.5, -0.5) | 17.1", "14.0 | 1.49i THz at q = (0.5, 0.5, -0.5) | -10.4", "14.9 | 1.47i THz at q = (0.5, 0.5, -0.5) | -10.9", "21.0 | 2.55i THz at q = (0.5, 0.5, -0.5) | -6.5", "35.0 | 4.43i THz at q = (0.5, 0.5, -0.5) | -37.5"]}, "path_PBEsol_strain_percent_and_stress_GPa": "0.0 0.0; 1.4 1.32; 3.5 3.27; 7.0 6.26; 10.5 8.62; 14.0 9.77; 17.5 11.5; 21.0 15.1; 24.5 18.6; 28.0 21.6; 31.5 23.7; 35.0 24.5; 38.5 24.0", "path_RPBE_strain_percent_and_stress_GPa": "0.0 0.0; 1.4 1.18; 3.5 2.93; 7.0 5.54; 10.5 7.18; 12.2 7.41; 14.0 7.62; 17.5 10.0; 21.0 13.3; 24.5 16.4; 28.0 19.0; 31.5 21.0; 35.0 21.9; 38.5 21.8; 42.0 20.7", "at_the_highest_stress_r2SCAN": {"space_group": "C2/m (12)", "stresses_xx_yy_zz_yz_xz_xy_GPa_tension_positive": [-0.01, -0.01, -0.02, 0.0, 28.3, 0.0], "bonds_in_the_cell_with_their_lengths_unstrained_and_here_ang": ["2 Co–Si: 2.31 to 2.68", "2 Si–Si: 2.67 to 3.05", "1 Si–Si: 2.67 to 3.03", "1 Si–Si: 2.67 to 2.84", "4 Co–Si: 2.31 to 2.39", "2 Co–Si: 2.31 to 2.19", "2 Si–Si: 2.67 to 2.42"], "structure": {"cell_ang": [[3.019, 1.854, 2.717], [3.019, -1.854, 2.717], [3.985, 0.0, 0.0]], "atoms_ang": ["Co 0.000 0.000 0.000", "Si 2.289 0.000 1.389", "Si 7.733 0.000 4.045"]}}, "notes_on_the_results": {"doubts": ["In r²SCAN the structure changes abruptly, or the stress dips, just past 14.0% strain and 10.5 GPa, so its highest stress may be another form's."]}, "run_times": ["r²SCAN relaxation of the crystal, in VASP, 2 runs (3 atoms): 74 to 308 s each on 16 vCPUs (AMD EPYC).", "r²SCAN relaxations along the path, in VASP, 5 runs (3 atoms): 1,222 to 3,300 s each on 16 vCPUs (AMD EPYC).", "r²SCAN single point at the peak, and a trial of moments, in VASP (3 atoms): 989 s on 16 vCPUs (AMD EPYC).", "r²SCAN phonons and stiffness of the unstrained crystal, in VASP (24 atoms): 2,444 s on 32 vCPUs (AMD EPYC).", "r²SCAN phonons and stiffness of the strained crystal, in VASP, 5 runs (24 atoms): 7,207 to 8,328 s each on 32 vCPUs (AMD EPYC).", "PBEsol relaxation of the crystal, in VASP (3 atoms): 25 s on 16 vCPUs (Intel Xeon).", "PBEsol relaxations along the path, in VASP (3 atoms): 1,212 s on 16 vCPUs (AMD EPYC).", "RPBE relaxation of the crystal, in VASP (3 atoms): 34 s on 16 vCPUs (AMD EPYC).", "RPBE relaxations along the path, in VASP, 2 runs (3 atoms): 570 to 1,238 s each on 16 vCPUs (AMD EPYC)."]}